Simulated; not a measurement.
{"series": "Adsorption of aniline on bare oxides", "what_changes": "the oxide", "about": "These values are gathered from the members' own records, and the series may have further members that aren't given here. A pair of members is compared in the methods that have both. The methods disagree on it if two put it in opposite orders, each by more than any stated margin, and it's otherwise too close to tell if one is within that margin. Signs are counted likewise. A percentage is null where the mean size is within the margin. Agreement between methods doesn't show that they're right.", "quantities": [{"quantity": "adsorption energy, in eV", "methods_and_checks": ["Plane-wave PAW DFT, with one adsorbate in a periodic slab's cell. A learned potential proposed the poses, r²SCAN+rVV10 relaxed the best, and the other functionals took its lowest structure, which they relaxed again on metals and left as it was elsewhere, so another form may be lower in them. Each value is for the lowest structure found in which the adsorbate stays whole, counted from the clean slab and the free adsorbate, and is negative for binding. A member that reacted in every start, or in effect in its lowest structure, is missing. Reactions weren't searched for and no barrier was calculated, so a member with no remark on a lower product may be only metastable too. Members can also differ in their cell, as each one's coverage shows, and unlike surfaces in their slab's thickness and in how fully they're ended."], "members": [{"member": "bare MgO(100)", "note": "0.7 per nm²; N bonded to the surface's Mg at 2.34 Å", "r²SCAN+rVV10": -0.95, "rev-vdW-DF2": -0.76, "RPBE-D3": -1.02, "HSE06-D3": -1.18, "ωB97M-V": -1.01}, {"member": "bare α-Al₂O₃(0001)", "note": "0.7 per nm²; N bonded to the surface's Al at 2.03 Å", "r²SCAN+rVV10": -2.25, "rev-vdW-DF2": -1.99, "RPBE-D3": -1.97, "HSE06-D3": -2.39, "ωB97M-V": -2.32}, {"member": "bare α-quartz SiO₂(0001), closed by siloxane bridges", "note": "0.7 per nm²; no bond to the surface; its class is unchecked against measurements", "r²SCAN+rVV10": -0.52, "rev-vdW-DF2": -0.46, "RPBE-D3": -0.48, "HSE06-D3": -0.59, "ωB97M-V": -0.59}, {"member": "bare anatase TiO₂(101)", "note": "0.9 per nm²; N bonded to the surface's Ti at 2.34 Å", "r²SCAN+rVV10": -1.46, "rev-vdW-DF2": -1.26, "RPBE-D3": -1.33, "HSE06-D3": -1.58, "ωB97M-V": -1.55}, {"member": "bare Cu₂O(111)", "note": "0.8 per nm²; N bonded to the surface's Cu at 1.94 Å; counted from another form of the clean slab, 0.11 eV below its first in r²SCAN+rVV10", "r²SCAN+rVV10": -1.81, "rev-vdW-DF2": -1.56, "RPBE-D3": -1.81, "HSE06-D3": -1.98, "ωB97M-V": -1.99}, {"member": "bare wurtzite ZnO(10-10)", "note": "0.7 per nm²; N bonded to the surface's Zn at 2.12 Å, hydrogen-bonded", "r²SCAN+rVV10": -1.91, "rev-vdW-DF2": -1.66, "RPBE-D3": -1.78, "HSE06-D3": -1.87, "ωB97M-V": -1.92}, {"member": "bare β-Ga₂O₃(010)", "note": "0.7 per nm²; N bonded to the surface's Ga at 2.02 Å, hydrogen-bonded; counted from a metastable form of the clean slab", "r²SCAN+rVV10": -2.31, "rev-vdW-DF2": -1.99, "RPBE-D3": -1.8, "HSE06-D3": -2.3, "ωB97M-V": -2.34}, {"member": "bare bixbyite Y₂O₃(111)", "note": "0.5 per nm²; N bonded to the surface's Y at 2.59 Å, hydrogen-bonded", "r²SCAN+rVV10": -1.8, "rev-vdW-DF2": -1.58, "RPBE-D3": -1.51, "HSE06-D3": -1.92, "ωB97M-V": -1.88}, {"member": "bare monoclinic ZrO₂(-111)", "note": "0.8 per nm²; N bonded to the surface's Zr at 2.48 Å, hydrogen-bonded", "r²SCAN+rVV10": -1.69, "rev-vdW-DF2": -1.46, "RPBE-D3": -1.48, "HSE06-D3": -1.84, "ωB97M-V": -1.86}, {"member": "bare α-MoO₃(010)", "note": "0.8 per nm²; hydrogen-bonded; its own record has a doubt", "r²SCAN+rVV10": -0.76, "rev-vdW-DF2": -0.76, "RPBE-D3": -0.71, "HSE06-D3": -0.5}, {"member": "bare bixbyite In₂O₃(111)", "note": "0.6 per nm²; N bonded to the surface's In at 2.43 Å, hydrogen-bonded", "r²SCAN+rVV10": -1.79, "rev-vdW-DF2": -1.46, "RPBE-D3": -1.37, "HSE06-D3": -1.81, "ωB97M-V": -1.83}, {"member": "bare hexagonal La₂O₃(0001)", "note": "0.8 per nm²; N bonded to the surface's La at 2.97 Å, hydrogen-bonded", "r²SCAN+rVV10": -1.16, "rev-vdW-DF2": -0.95, "RPBE-D3": -0.83, "HSE06-D3": -1.3, "ωB97M-V": -1.16}, {"member": "bare monoclinic HfO₂(-111)", "note": "0.8 per nm²; N bonded to the surface's Hf at 2.44 Å, hydrogen-bonded", "r²SCAN+rVV10": -1.79, "rev-vdW-DF2": -1.52, "RPBE-D3": -1.53, "HSE06-D3": -1.9, "ωB97M-V": -1.96}, {"member": "bare monoclinic WO₃(001)", "note": "0.9 per nm²; N bonded to the surface's W at 2.38 Å, hydrogen-bonded", "r²SCAN+rVV10": -1.57, "rev-vdW-DF2": -1.35, "RPBE-D3": -1.27, "HSE06-D3": -1.5, "ωB97M-V": -1.62}], "agreement": {"margin": 0.05, "all methods": {"on_each_member's_sign": {"agree": 14, "disagree": 0}, "on_each_pair's_order": {"agree": 70, "disagree": 7, "too_close_to_tell": 14}}, "rev-vdW-DF2 against r²SCAN+rVV10": {"on_each_member's_sign": {"agree": 14, "disagree": 0}, "on_each_pair's_order": {"agree": 82, "disagree": 0, "too_close_to_tell": 9}, "mean_difference": 0.215, "mean_absolute_difference_as_percent_of_the_mean_size": 13.8, "mean_absolute_difference_in_changes_between_members_as_percent_of_their_mean_size": 15.5}, "RPBE-D3 against r²SCAN+rVV10": {"on_each_member's_sign": {"agree": 14, "disagree": 0}, "on_each_pair's_order": {"agree": 75, "disagree": 4, "too_close_to_tell": 12}, "mean_difference": 0.206, "mean_absolute_difference_as_percent_of_the_mean_size": 13.9, "mean_absolute_difference_in_changes_between_members_as_percent_of_their_mean_size": 32.2}, "HSE06-D3 against r²SCAN+rVV10": {"on_each_member's_sign": {"agree": 14, "disagree": 0}, "on_each_pair's_order": {"agree": 77, "disagree": 4, "too_close_to_tell": 10}, "mean_difference": -0.0636, "mean_absolute_difference_as_percent_of_the_mean_size": 7.6, "mean_absolute_difference_in_changes_between_members_as_percent_of_their_mean_size": 22.7}, "ωB97M-V against r²SCAN+rVV10": {"on_each_member's_sign": {"agree": 13, "disagree": 0}, "on_each_pair's_order": {"agree": 66, "disagree": 1, "too_close_to_tell": 11}, "mean_difference": -0.0785, "mean_absolute_difference_as_percent_of_the_mean_size": 4.9, "mean_absolute_difference_in_changes_between_members_as_percent_of_their_mean_size": 12.2}}}]}